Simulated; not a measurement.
{"series": "Pairs of Zn on a site of Ga with a defect on a site of N in wurtzite GaN, at the charge +1", "what_changes": "the partner", "about": "These values are gathered from the members' own records, and the series may have further members that aren't given here. A pair of members is compared in the methods that have both. The methods disagree on it if two put it in opposite orders, each by more than any stated margin, and it's otherwise too close to tell if one is within that margin. Signs are counted likewise. A percentage is null where the mean size is within the margin. Agreement between methods doesn't show that they're right.", "quantities": [{"quantity": "the relaxation volume with the Fermi level tied to the conduction band's edge, in Å³", "methods_and_checks": ["Plane-wave PAW DFT, from supercells' stresses, with each method on its own lattice. Against measurements, and as a share of their mean size, HSE06 missed the volumes of 12 dopants in Si, Ge, GaAs and diamond by 20% on average, the pressure shifts of 16 levels in Si, Ge, GaAs and InP by 19%, and the traceless dipoles of 6 defects in Si and diamond by 26%, with every clear sign right. Most of those levels' shifts are largely the band's own. No other host was checked, and so no oxide or nitride."], "members": [{"member": "As on a site of N", "HSE06": 22.8, "DD-r²SCAN": 22.4, "r²SCAN": 22.4}, {"member": "F on a site of N", "HSE06": 12.8, "DD-r²SCAN": 12.2, "r²SCAN": 12.1}], "agreement": {"margin": 0.7, "all methods": {"on_each_member's_sign": {"agree": 2, "disagree": 0}, "on_each_pair's_order": {"agree": 1, "disagree": 0}}, "DD-r²SCAN against HSE06": {"on_each_member's_sign": {"agree": 2, "disagree": 0}, "on_each_pair's_order": {"agree": 1, "disagree": 0}, "mean_difference": -0.5, "mean_absolute_difference_as_percent_of_the_mean_size": 2.8, "mean_absolute_difference_in_changes_between_members_as_percent_of_their_mean_size": 2.0}, "r²SCAN against HSE06": {"on_each_member's_sign": {"agree": 2, "disagree": 0}, "on_each_pair's_order": {"agree": 1, "disagree": 0}, "mean_difference": -0.55, "mean_absolute_difference_as_percent_of_the_mean_size": 3.1, "mean_absolute_difference_in_changes_between_members_as_percent_of_their_mean_size": 3.0}}}]}